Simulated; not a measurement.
{"series": "Nb clusters on Rh(111)", "what_changes": "the number of atoms", "about": "These values are gathered from the members' own records, and the series may have further members that aren't given here. A pair of members is compared in the methods that have both. The methods disagree on it if two put it in opposite orders, each by more than any stated margin, and it's otherwise too close to tell if one is within that margin. Signs are counted likewise. A percentage is null where the mean size is within the margin. Agreement between methods doesn't show that they're right.", "quantities": [{"quantity": "binding of the last atom, against a lone adatom, in eV", "methods_and_checks": ["Slab DFT in our DFT code, on the lowest flat and heaped clusters that a search with learned potentials and DFT found. Each semilocal method relaxed those, and any hybrid's or VASP's values are single points. A positive binding is a gain. One that breaks or much stretches a bond of the slab counts as reacted, and is used only where no other was found, or where most clusters react. A cluster is heaped if an atom sits on top of others, or stands over 1.2 Å above one and clearly further from the slab, so an upright one counts. Any other is called flat, and can be tilted, puckered or even three-dimensional. Either may be a saddle. This method missed our own marks against measurements. In r²SCAN+rVV10, dimers' binding on metals had a median error of 47% (0.09 eV; always guessing the measured median gives 34%), too strong in 6 of 14, with the right sign in 10 of 11 changes over 0.1 eV. Lone atoms' binding, nearly all on metals, had a median error of 26% (0.53 eV; always guessing the measured median gives 15%), too strong in 21 of 26, with the right sign in 48 of 62 changes over 0.1 eV. Whether the flat cluster of six is the lower gave the observed wetting in 50 of 59 pairs, and wrongly said 'wets' in 9 and 'does not wet' in 0, while guessing that metals alone are wetted gets 50. No nitride, silica or passivated face was among these. The search can miss a form's lowest cluster, and the slab, its mesh or a sheet's cell can be too small. A search of twice the effort from another seed, on 25 random pairs whose surface mostly stays intact, ended over 0.1 eV lower for 8 of 129 structures and as much higher for 1 (by at most 1.2 eV, or 11% of that one's binding against free atoms). It found 6 forms that the first hadn't, and missed 3. With a denser mesh (and a metal one layer thicker) or a wider sheet, the binding per atom of 12 clusters of four against free atoms moved by at most 0.09 eV (2%). Heaped less flat moved by at most 0.11 eV (10% of its mean size), but for one case whose new search missed the lowest heap, by 2.0 eV."], "members": [{"member": "2 atoms", "note": "Its own record lists doubts.", "PBEsol": -0.39, "r²SCAN+rVV10": -0.4, "RPBE": -0.35}, {"member": "3 atoms", "note": "Its own record lists doubts.", "PBEsol": -0.31, "r²SCAN+rVV10": -0.35, "RPBE": -0.34}, {"member": "4 atoms", "note": "Its own record lists doubts.", "PBEsol": -0.45, "r²SCAN+rVV10": -0.44, "RPBE": -0.48}, {"member": "5 atoms", "note": "Its own record lists doubts.", "PBEsol": -0.09, "r²SCAN+rVV10": -0.08, "RPBE": -0.14}, {"member": "6 atoms", "note": "Its own record lists doubts.", "PBEsol": -0.12, "r²SCAN+rVV10": -0.23, "RPBE": -0.18}], "agreement": {"margin": 0.05, "all methods": {"on_each_member's_sign": {"agree": 5, "disagree": 0}, "on_each_pair's_order": {"agree": 7, "disagree": 0, "too_close_to_tell": 3}}, "r²SCAN+rVV10 against PBEsol": {"on_each_member's_sign": {"agree": 5, "disagree": 0}, "on_each_pair's_order": {"agree": 7, "disagree": 0, "too_close_to_tell": 3}, "mean_difference": -0.028, "mean_absolute_difference_as_percent_of_the_mean_size": 13.2, "mean_absolute_difference_in_changes_between_members_as_percent_of_their_mean_size": 29.3}, "RPBE against PBEsol": {"on_each_member's_sign": {"agree": 5, "disagree": 0}, "on_each_pair's_order": {"agree": 8, "disagree": 0, "too_close_to_tell": 2}, "mean_difference": -0.026, "mean_absolute_difference_as_percent_of_the_mean_size": 15.4, "mean_absolute_difference_in_changes_between_members_as_percent_of_their_mean_size": 22.2}}}, {"quantity": "energy per atom over the bulk metal, in eV", "methods_and_checks": ["Slab DFT in our DFT code, on the lowest flat and heaped clusters that a search with learned potentials and DFT found. Each semilocal method relaxed those, and any hybrid's or VASP's values are single points. A positive binding is a gain. One that breaks or much stretches a bond of the slab counts as reacted, and is used only where no other was found, or where most clusters react. A cluster is heaped if an atom sits on top of others, or stands over 1.2 Å above one and clearly further from the slab, so an upright one counts. Any other is called flat, and can be tilted, puckered or even three-dimensional. Either may be a saddle. This method missed our own marks against measurements. In r²SCAN+rVV10, dimers' binding on metals had a median error of 47% (0.09 eV; always guessing the measured median gives 34%), too strong in 6 of 14, with the right sign in 10 of 11 changes over 0.1 eV. Lone atoms' binding, nearly all on metals, had a median error of 26% (0.53 eV; always guessing the measured median gives 15%), too strong in 21 of 26, with the right sign in 48 of 62 changes over 0.1 eV. Whether the flat cluster of six is the lower gave the observed wetting in 50 of 59 pairs, and wrongly said 'wets' in 9 and 'does not wet' in 0, while guessing that metals alone are wetted gets 50. No nitride, silica or passivated face was among these. The search can miss a form's lowest cluster, and the slab, its mesh or a sheet's cell can be too small. A search of twice the effort from another seed, on 25 random pairs whose surface mostly stays intact, ended over 0.1 eV lower for 8 of 129 structures and as much higher for 1 (by at most 1.2 eV, or 11% of that one's binding against free atoms). It found 6 forms that the first hadn't, and missed 3. With a denser mesh (and a metal one layer thicker) or a wider sheet, the binding per atom of 12 clusters of four against free atoms moved by at most 0.09 eV (2%). Heaped less flat moved by at most 0.11 eV (10% of its mean size), but for one case whose new search missed the lowest heap, by 2.0 eV."], "members": [{"member": "2 atoms", "note": "Its own record lists doubts.", "PBEsol": 0.23, "r²SCAN+rVV10": 0.14, "RPBE": 0.19}, {"member": "3 atoms", "note": "Its own record lists doubts.", "PBEsol": 0.27, "r²SCAN+rVV10": 0.19, "RPBE": 0.24}, {"member": "4 atoms", "note": "Its own record lists doubts.", "PBEsol": 0.32, "r²SCAN+rVV10": 0.23, "RPBE": 0.31}, {"member": "5 atoms", "note": "Its own record lists doubts.", "PBEsol": 0.28, "r²SCAN+rVV10": 0.19, "RPBE": 0.28}, {"member": "6 atoms", "note": "Its own record lists doubts.", "PBEsol": 0.26, "r²SCAN+rVV10": 0.18, "RPBE": 0.26}], "agreement": {"margin": 0.04, "all methods": {"on_each_member's_sign": {"agree": 5, "disagree": 0}, "on_each_pair's_order": {"agree": 3, "disagree": 0, "too_close_to_tell": 7}}, "r²SCAN+rVV10 against PBEsol": {"on_each_member's_sign": {"agree": 5, "disagree": 0}, "on_each_pair's_order": {"agree": 3, "disagree": 0, "too_close_to_tell": 7}, "mean_difference": -0.086, "mean_absolute_difference_as_percent_of_the_mean_size": 31.6, "mean_absolute_difference_in_changes_between_members_as_percent_of_their_mean_size": null}, "RPBE against PBEsol": {"on_each_member's_sign": {"agree": 5, "disagree": 0}, "on_each_pair's_order": {"agree": 4, "disagree": 0, "too_close_to_tell": 6}, "mean_difference": -0.016, "mean_absolute_difference_as_percent_of_the_mean_size": 5.9, "mean_absolute_difference_in_changes_between_members_as_percent_of_their_mean_size": null}}}, {"quantity": "heaped less flat, for the whole cluster (positive if flat is lower), in eV", "methods_and_checks": ["Slab DFT in our DFT code, on the lowest flat and heaped clusters that a search with learned potentials and DFT found. Each semilocal method relaxed those, and any hybrid's or VASP's values are single points. A positive binding is a gain. One that breaks or much stretches a bond of the slab counts as reacted, and is used only where no other was found, or where most clusters react. A cluster is heaped if an atom sits on top of others, or stands over 1.2 Å above one and clearly further from the slab, so an upright one counts. Any other is called flat, and can be tilted, puckered or even three-dimensional. Either may be a saddle. This method missed our own marks against measurements. In r²SCAN+rVV10, dimers' binding on metals had a median error of 47% (0.09 eV; always guessing the measured median gives 34%), too strong in 6 of 14, with the right sign in 10 of 11 changes over 0.1 eV. Lone atoms' binding, nearly all on metals, had a median error of 26% (0.53 eV; always guessing the measured median gives 15%), too strong in 21 of 26, with the right sign in 48 of 62 changes over 0.1 eV. Whether the flat cluster of six is the lower gave the observed wetting in 50 of 59 pairs, and wrongly said 'wets' in 9 and 'does not wet' in 0, while guessing that metals alone are wetted gets 50. No nitride, silica or passivated face was among these. The search can miss a form's lowest cluster, and the slab, its mesh or a sheet's cell can be too small. A search of twice the effort from another seed, on 25 random pairs whose surface mostly stays intact, ended over 0.1 eV lower for 8 of 129 structures and as much higher for 1 (by at most 1.2 eV, or 11% of that one's binding against free atoms). It found 6 forms that the first hadn't, and missed 3. With a denser mesh (and a metal one layer thicker) or a wider sheet, the binding per atom of 12 clusters of four against free atoms moved by at most 0.09 eV (2%). Heaped less flat moved by at most 0.11 eV (10% of its mean size), but for one case whose new search missed the lowest heap, by 2.0 eV."], "members": [{"member": "4 atoms", "note": "Its own record lists doubts.", "PBEsol": 1.37, "r²SCAN+rVV10": 1.45, "RPBE": 1.14}, {"member": "5 atoms", "note": "Its own record lists doubts.", "PBEsol": 1.04, "r²SCAN+rVV10": 1.29, "RPBE": 0.89}, {"member": "6 atoms", "note": "Its own record lists doubts.", "PBEsol": 1.03, "r²SCAN+rVV10": 1.19, "RPBE": 0.88}], "agreement": {"margin": 0.05, "all methods": {"on_each_member's_sign": {"agree": 3, "disagree": 0}, "on_each_pair's_order": {"agree": 2, "disagree": 0, "too_close_to_tell": 1}}, "r²SCAN+rVV10 against PBEsol": {"on_each_member's_sign": {"agree": 3, "disagree": 0}, "on_each_pair's_order": {"agree": 2, "disagree": 0, "too_close_to_tell": 1}, "mean_difference": 0.163, "mean_absolute_difference_as_percent_of_the_mean_size": 14.2, "mean_absolute_difference_in_changes_between_members_as_percent_of_their_mean_size": 50.0}, "RPBE against PBEsol": {"on_each_member's_sign": {"agree": 3, "disagree": 0}, "on_each_pair's_order": {"agree": 2, "disagree": 0, "too_close_to_tell": 1}, "mean_difference": -0.177, "mean_absolute_difference_as_percent_of_the_mean_size": 15.4, "mean_absolute_difference_in_changes_between_members_as_percent_of_their_mean_size": 23.5}}}]}